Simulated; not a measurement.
{"formula": "AgCuCr4Se8", "space_group": "F-43m", "property": "magnetocrystalline anisotropy and orbital moments", "method": {"name": "r²SCAN with spin–orbit coupling, by second variation with a local stand-in for r²SCAN's exchange–correlation kernel in the spins' response", "program": "dft", "known_error": "We haven't tested its orbital moments against measurements."}, "notes": ["Orbital moments are means over a site's atoms, within atomic spheres, in second variation, and positive where parallel to the atom's spin.", "The finest k-mesh has 125 points, with 162 empty bands and a smearing of 0.1 eV.", "An element's sites are numbered as they come in the structure.", "The remaining notes are on the crystal's structure and ground state.", "Without a U, r²SCAN can turn an insulating sulfide or selenide with moments into a metal, as r²SCAN did GaV₄S₈ in our tests, though most such metals had no gap in HSE06 either.", "r²SCAN can give a metal moments that are too large, or that the real one lacks, and can choose the wrong order."], "values": {"anisotropy_constant_MJ_per_m3": null, "spin_magnetisation_T": 0.43, "orbital_moments_μB": {"spins along a": {"Ag": 0.008, "Cu": 0.015, "Cr": -0.01, "Se1": 0.005, "Se2": 0.004}}}, "structure": {"cell": {"a": 10.527}, "sites": [["Ag", "4a", 0, 0, 0], ["Cu", "4c", 0.25, 0.25, 0.25], ["Cr", "16e", 0.6241, 0.6241, 0.6241], ["Se", "16e", 0.3824, 0.3824, 0.3824], ["Se", "16e", 0.8618, 0.8618, 0.8618]], "relaxed_in": "r²SCAN", "starting_structure": "a guess, made by putting other elements into another crystal's structure, and relaxing or resizing it with learned potentials"}, "ground_state": {"method": "r²SCAN", "program": "dft", "energy_above_hull_meV_per_atom": 8, "magnetic_order": "ferromagnetic"}, "notes_on_the_results": {"notes": ["Spin–orbit coupling is added to the collinear state by second variation. In r²SCAN the spin moments within atomic spheres are Ag −0.08, Cu −0.16, Cr 2.88, Se1 −0.15, Se2 −0.18 μB.", "The crystal and its order are cubic, so to second order in the coupling no direction is favoured. The fourth-order constant that is left isn't calculated. In a metal it is usually some hundredths of a MJ/m³, but can be much more where an atom has a large orbital moment.", "The remaining notes are on the crystal's structure and ground state.", "The ground state's Fermi level lies about 0.6 eV below a gap of about 0.5 eV, with 2 holes between them for every 14 atoms."]}, "run_times": {"this_property": ["r²SCAN single point with force-theorem magnetic anisotropy (14 atoms, 5×5×5 k-mesh, spin-polarised): 2.6 min on 4 vCPUs (AMD EPYC)."]}}